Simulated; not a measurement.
{"what": "One Ar atom of 50 eV hits hydroxylated α-Al₂O₃(0001), with 15.3 bridging OH per nm², along the normal, as an ion from a plasma would", "aimed_at": "point 1 of an evenly scattered sequence", "series": "Other records change one of the energy, the projectile, the angle, the aim and the surface.", "method": "Born–Oppenheimer dynamics on r²SCAN forces from plane-wave PAW DFT in VASP, at a cutoff of 400 eV, with the PAW files Al_GW, O_GW_new, H_GW and Ar_GW, the Γ point, Gaussian smearing of 0.08 eV and no dipole correction. Our script moved the atoms by velocity Verlet, with a varying time step. The slab was relaxed in r²SCAN, to forces of 0.04 eV/Å, and starts at rest, with no thermal or zero-point motion. The Ar arrives as a neutral atom with 50 eV far from the surface, and stands for an ion that has been neutralised on its way in. The atoms at the slab's back are on weak springs, with friction and a mass of at least 16 daltons, so that they take up the shock as a deep solid would. Atoms over 4.7 Å to the side of the first contact have a weaker friction, which takes up what would have spread sideways, unless the projectile has touched them or they're off their sites. Spin-polarised states are tried as atoms come loose. They're also tried every 70 steps while a bond is broken. From 275 fs on, up to 32 more trials come every four steps while a recoil of B, C, N, O, S, Se, Mo or W that has been torn from its bonds has no moment, or has come back with a high spin (when a lower one is tried), and up to 20 of them every ten steps while a bond is broken and there's no spin. A torn recoil counts as loose. If a trial's state is lower, and the atom or group that gains the moment is loose, that gets the difference back as motion, having been pulled back by too high a state. Otherwise the difference is lost. Whatever comes clear of the slab is taken out of the cell, and its energy is corrected for the rest of its way by calculating it and the slab apart. The run ends 60 fs after the last atom had 1 eV or was on its way out, or at a limit of time or steps. It goes on for up to 510 fs after the hardest collision while a halogen, or a projectile heavier than He, is driven in and most of the energy is potential, since it may then rebound. If a bond has changed, an atom other than H is over 2 Å from its place, or the slab has gained or lost an atom, it's then relaxed with its back held, which is a sudden quench.", "surface": "The slab was cut from the bulk crystal, with 4 Al–O₃–Al layers, of which the lowest is held. Each outer Al was replaced by three H. Its back is bare and relaxed. The cell is Al₄₉O₈₄H₂₁, over 137 Å², and 7.5 Å thick. Here only 35 atoms count as its back, and the rest are free.", "known_errors": "This is one trajectory, and no yield or mean. The first collision changes smoothly with the aim and the energy, but what leaves and what damage stays can change wholly with a shift of a few tenths of an Å, as a real surface's vibrations would bring. The surface is undamaged, where one under a plasma is soon disordered. The electrons stay in their ground state, so an ion's neutralisation energy and any heating of the electrons are left out. Along the part of its path that lies no more than 1 Å outside the slab, Lindhard and Scharff's formula puts the projectile's loss to them at 3.2 eV (6% of its energy), which is only a rough guide for so slow an atom, and ignores the slab's gap, which should lessen it. The usual cells' sizes and frictions were tested with the learned potential NEP89 and a ZBL repulsion, on 780 impacts of Ar at 25 to 75 eV on 13 surfaces, against cells of about 800 to 1,500 atoms, which for the amorphous ones were wider but no deeper. The projectile's fate was the same in 97%, and the energy that it kept differed by a mean 0.4% of the impact's. Where either cell lost an atom off its top, both lost as many in about 70%. The counts of broken bonds differed by 28% of their mean. This sort of impact hasn't been checked against measurements.", "doubts": ["Some of these results are doubtful; see the notes after them."], "depths": "Depths count down from the host's top, which is the highest atom of its own elements in the slab at rest, outside any loose molecule, and are negative above that. Bonds are judged by distance.", "first_atoms_near_the_line_of_flight_in_r²SCAN": [{"atom": "H", "depth_Å": -0.81, "off_the_line_by_Å": 1.44, "bonded_to": "1 O", "its_shortest_bond_Å": 0.97, "Bader_charge_e": 0.64}, {"atom": "O", "depth_Å": 0.02, "off_the_line_by_Å": 0.95, "bonded_to": "2 Al and 1 H", "its_shortest_bond_Å": 0.97, "Bader_charge_e": -1.48}, {"atom": "H", "depth_Å": -0.02, "off_the_line_by_Å": 1.26, "bonded_to": "1 O", "its_shortest_bond_Å": 0.98, "Bader_charge_e": 0.7}, {"atom": "O", "depth_Å": 2.16, "off_the_line_by_Å": 1.35, "bonded_to": "4 Al", "its_shortest_bond_Å": 1.85, "Bader_charge_e": -1.68}], "outcome_in_r²SCAN": "The Ar is reflected, and keeps 3.03 eV (6.1% of its energy). Nothing else leaves within 432 fs. Once relaxed, atoms of the slab that have moved by over 1 Å: 1 Al, 4 O and 8 H (the deepest began 0.9 Å beneath the host's top), of which 2 took a like atom's place (1 with no change of bonds, as when a group turns). The furthest move is 5.51 Å. Bonds between its remaining atoms that are broken: 8 Al–O and 2 O–H. New ones: 2 O–H and 1 Al–O (0.99 to 1.78 Å). Still in the cell, but no longer within a bond's length of the slab: H₂O.", "the_trajectory_in_r²SCAN": {"fs": 432, "steps": 400, "the_projectile's_greatest_depth_Å": 1.66, "its_closest_approaches_Å": {"Al": 1.71, "H": 1.52, "O": 1.57}, "what_came_clear": [{"what": "Ar", "through": "the top", "clear_after_fs": 262, "kinetic_energy_far_away_eV": 3.03, "degrees_from_the_normal": 16, "turned_by_degrees": 164, "cost_of_the_rest_of_its_way_when_taken_out_eV": 0.03}], "greatest_kinetic_energy_of_one_of_the_slab's_atoms_eV": {"Al": {"in_the_trajectory": 3.69, "from_a_head-on_collision_of_two_free_atoms": 48.12}, "O": {"in_the_trajectory": 9.78, "from_a_head-on_collision_of_two_free_atoms": 40.84}, "H": {"in_the_trajectory": 1.28, "from_a_head-on_collision_of_two_free_atoms": 4.8}}, "where_the_energy_is_at_the_end_eV": {"the_motion_of_all_that_left": 3.03, "the_motion_of_all_that_stayed": 8.13, "potential_energy": 12.33, "taken_up_by_friction": 28.46, "lost_by_the_total's_error": -1.95}, "some_steps": {"columns": ["fs", "the projectile's depth, Å", "its kinetic energy, eV", "its nearest atom, Å", "the slab's kinetic energy, eV", "the potential energy, eV"], "rows": [[0.8, -3.42, 50.03, "H 2.98", 0.0, -0.03], [5.0, -2.77, 49.97, "H 2.43", 0.0, 0.03], [9.2, -2.12, 49.11, "H 1.97", 0.02, 0.88], [13.4, -1.49, 44.29, "H 1.75", 0.51, 5.21], [17.8, -0.89, 32.8, "O 1.57", 4.74, 12.49], [18.7, -0.78, 30.45, "O 1.58", 6.4, 13.19], [25.1, -0.11, 21.49, "H 1.58", 12.05, 16.5], [32.0, 0.54, 17.3, "H 1.67", 13.95, 18.78], [114.1, 1.12, 0.76, "H 1.76", 13.92, 26.79], [177.3, -0.69, 2.36, "H 2.21", 12.97, 21.45], [211.5, -1.89, 2.98, "H 2.34", 12.43, 19.17], [260.9, -3.72, 3.06, "H 3.33", 11.93, 16.7], [301.0, null, null, null, 11.08, 15.39], [423.5, null, null, null, 9.15, 11.67]]}}, "the_hardest_collision": {"about": "The step with the greatest force on the projectile, before anything had left. Its potential energy counts from the slab at rest and the projectile far away, and is a single point in each method on r²SCAN's structures.", "fs": 17.8, "depth_Å": -0.89, "nearest_atom": "O", "distance_Å": 1.57, "r²SCAN_force_eV_per_Å": 28.3, "the_projectile's_kinetic_energy_eV": 32.8, "potential_energy_eV": {"r²SCAN": 12.49, "r²SCAN+rVV10": 12.29, "PBEsol": 11.72, "RPBE": 13.12, "HSE06": 12.52}, "the_methods'_spread": "1.40 eV, which is 3% of the impact's energy"}, "afterwards": {"about": "The slab was relaxed in r²SCAN to forces of 0.05 eV/Å, which can leave a few tenths of an eV of strain. The lasting energy is that of this slab, and of each atom or group that was taken out, relaxed and at rest, over the untouched slab's and the free projectile's. The other methods' are single points on r²SCAN's structures.", "lasting_energy_eV (negative is downhill)": {"r²SCAN": 4.09, "r²SCAN+rVV10": 4.33, "PBEsol": 3.73, "RPBE": 2.73}, "methods_on_its_sign": "they agree", "starting_places_with_no_like_atom_within_1_Å": "1 Al, 3 O and 7 H", "the_furthest_moves_of_over_1_Å": ["H from 3.25 -1.78 0.02 to 2.31 -6.60 2.52", "O from 2.49 -2.41 0.00 to 1.53 -6.07 2.27", "O from -0.96 1.82 -0.06 to -2.62 2.79 2.41", "H from -0.79 2.08 0.85 to -2.55 2.11 3.08", "O from -0.03 4.28 -0.02 to -0.84 2.38 0.16", "H from 0.37 3.99 0.81 to -0.15 2.19 0.83", "Al from -2.50 2.30 -0.91 to -2.53 2.56 0.70", "H from 5.76 -2.23 0.81 to 4.62 -1.50 0.12", "H from 0.11 -2.59 0.85 to 1.18 -3.54 0.48", "O from 1.77 -5.06 -0.02 to 2.12 -3.92 0.55"]}, "starting_structure": {"about": "36 atoms at and beneath the first contact, relaxed in r²SCAN. All places are in Cartesian Å, with x and y from the aim, and z from the host's top. The line of flight crosses x = y = 0 at z = 2.85.", "cell": [[12.576, 0.0, 0.0], [-6.288, 10.891, 0.0], [0.0, 0.0, 21.5]], "r²SCAN_gap_on_these_k-points_eV": 5.14, "atoms": ["H -0.79 2.08 0.85", "H 0.11 -2.59 0.85", "H 3.70 0.52 0.85", "H 1.27 -0.68 0.81", "H -3.22 0.88 0.81", "H 0.37 3.99 0.81", "H -1.24 -0.23 0.02", "H 3.25 -1.78 0.02", "H 2.35 2.88 0.02", "O -2.00 -0.85 0.00", "O 1.59 2.26 0.00", "O 2.49 -2.41 0.00", "O -3.62 1.17 -0.02", "O 0.87 -0.39 -0.02", "O -0.96 1.82 -0.06", "O -0.06 -2.85 -0.06", "O 3.53 0.26 -0.06", "Al 1.99 0.74 -0.91", "Al -1.60 -2.37 -0.91", "Al -2.50 2.30 -0.91", "Al 1.12 -1.87 -1.24", "Al 0.22 2.79 -1.24", "Al -3.37 -0.32 -1.24", "O 0.62 1.20 -2.16", "O -0.46 -1.42 -2.16", "O -2.20 0.84 -2.16", "O 2.29 -0.72 -2.16", "O -1.36 3.24 -2.16", "O -2.97 -1.91 -2.16", "O 3.13 1.69 -2.16", "O 1.52 -3.47 -2.16", "Al -0.68 0.20 -3.02", "Al 2.02 0.72 -3.47", "Al -1.57 -2.39 -3.47", "O 0.72 -0.28 -4.35", "O -0.96 1.66 -4.35"]}, "notes_on_the_results": {"doubts": ["The total energy rose by up to 1.95 eV (4% of the impact's energy).", "The run reached its limit of steps at 432 fs, so more might yet have happened."]}, "run_times": ["r²SCAN relaxation in VASP (154 atoms): 709 s on 32 vCPUs (Intel Xeon).", "single points of a free atom or molecule in VASP, in several spin states (r²SCAN) (1 atoms): 32 s on 16 vCPUs (AMD EPYC).", "a leg of a r²SCAN trajectory in VASP, 4 runs (155 atoms): 6,975 to 7,264 s each on 32 vCPUs (AMD EPYC, Intel Xeon).", "single points in VASP (r²SCAN, r²SCAN+rVV10, PBEsol, RPBE), 3 runs (154 to 155 atoms): 213 to 335 s each on 32 vCPUs (AMD EPYC, Intel Xeon).", "single points of a free atom or molecule in VASP, in several spin states (r²SCAN, r²SCAN+rVV10, PBEsol, RPBE) (1 atoms): 54 s on 16 vCPUs (AMD EPYC).", "r²SCAN relaxation in VASP, after an impact, 2 runs (154 atoms): 3,160 to 3,863 s each on 32 vCPUs (AMD EPYC).", "r²SCAN single point in VASP, with Bader's charges by critic2 (154 atoms): 115 s on 32 vCPUs (AMD EPYC).", "single points in VASP (r²SCAN, HSE06), 2 runs (154 to 155 atoms): 654 to 796 s each on 32 vCPUs (AMD EPYC).", "single points of a free atom or molecule in VASP, in several spin states (r²SCAN, HSE06) (1 atoms): 52 s on 16 vCPUs (AMD EPYC)."]}